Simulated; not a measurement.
{"film": "amorphous In–Ga–Zn oxide (In:Ga:Zn = 1:3:6)", "defect": "one H in an oxygen vacancy", "series": "Single H atoms in oxygen vacancies in amorphous In–Ga–Zn oxide (In:Ga:Zn = 1:3:6), from site to site", "method": "Plane-wave PAW DFT in our DFT code, at the one k-point (¼, ¼, ¼) and at the film's own fixed lattice. r²SCAN found the structures, with the middle of a smooth cutoff at 330 eV in the searches and then at 540 eV. HSE06, DD-PBE0 and HISS are single points at those structures, at 510 eV. DD-PBE0 has 1/ε∞ = 0.288 of exact exchange, by the film's calculated ε∞, and HISS is a double range-separated hybrid. An even number of electrons was relaxed without spin, and then tested for a lower magnetic state in r²SCAN, but in the hybrids only at saddles with a narrow gap. \"HSE06, relaxed\" is no single point, but has each structure converged again in HSE06. At each charge DFT relaxed starting structures about the site, and for a full shell that stayed there a learned potential proposed more. The lowest form at the site was taken, which needn't be the lowest in the cell. Where hops were searched, it then settled, step by step, into any lower minimum that it reaches with its electrons kept, either over less than 0.2 eV or, if that minimum is no hop away, by a way no higher than its lowest hop. Values are for the settled form unless they say otherwise. Only forms with the H on metal were searched, and a hydroxyl beside trapped electrons may lie lower. Further electrons count as the defect's if a metal within 4.2 Å of the H has a good share of them, so their trap may be a new bond beside it. Some starts at −1 moved metals or an O by 1 to 3 Å to make room for one, and how fast such a form arises is unknown. The learned potential followed up only the first round of those starts, and only where that gave a new or lower form. A hop moves an O or H by over 1.5 Å to another site, or changes what an H is bonded to. It keeps any trapped electrons at every minimum and saddle on its way, and in r²SCAN has a barrier back of at least 0.15 eV. Its barrier is r²SCAN's highest saddle over the start, with no zero-point energy or correction for images. Where it has several, those within 0.1 eV of that one were tested too, and some lower ones, as where its prefactor is large. Its rate adds the waiting time over any of them that lengthens the wait by a quarter or more in some method. An untested one may still be the slowest. A rate is along that one way, and counts no time in any minimum but the start. A hop's end may fall further. A single hop may be undone, so these aren't the activation energies of diffusion. Climbing-image nudged elastic bands (NEBs) ran towards the likeliest neighbouring minima. A saddle was sought at each hump, and any that converged was relaxed down both sides, until saddles, or NEBs with no hump, joined the two ends, or a few rounds had run. The lowest hops found are given, with each sort of end in turn. Rates are from harmonic transition-state theory with quantum modes and no thermal expansion, times Skodje and Truhlar's tunnelling factor for a parabolic barrier. A prefactor is one saddle's rate divided by exp(−barrier/kT), so it includes the zero-point energy, which the barrier leaves out. Every method's rate has r²SCAN's prefactor, in which any other mode within 15 cm⁻¹ of zero counts as 15. The modes are the whole cell's, at the lower cutoff. Structures and charges are r²SCAN's. In, Ga and Zn count as bonded to O within 2.65, 2.35 and 2.5 Å, and to H within 2.45, 2.2 and 2.25. A bond to O is broken or made if it passes that by 0.15 Å on both sides. Coordinates are in Å from the O, the vacant site, the H or the middle of two H.", "film's_making": "The film is modelled by 8 cubic, periodic and stoichiometric cells of 154 atoms, with no surface and no hydrogen of their own. A learned potential cooled each from a melt, at 10 K/ps from 1,900 to 700 K, at no pressure. r²SCAN relaxed the cells to zero pressure, though a cube keeps a shear stress of about 1 GPa, and aged them: it put a vacancy (neutral, and +2) or a proton at each O, or a hydride beside each metal atom, relaxed, undid that and relaxed again, and kept any form that was over 0.04 eV lower with no O–O or metal–metal bond. A wider search can still find lower ones. A sputtered or ALD film isn't made so, and its structure may differ.", "known_errors": "At 34 sites r²SCAN's search was repeated with twice the effort and another seed. Of their 50 lowest barriers, 37 stayed within 0.05 eV. The rest moved by a median of 24%, and three several-fold, mostly as the defect began in another form. At the full cutoff and with opposite finite differences, 12 hops' r²SCAN prefactors moved by 0.08 of a decade (root mean square; 20%), but the harmonic approximation itself wasn't tested. Converged again in cells eight times as large, in r²SCAN at the lower cutoff, 61 barriers moved by 0.10 eV (root mean square; 12% of their mean), and most where the defect rearranges the film widely. Nine more had saddles whose filled level lay over r²SCAN's conduction edge or within 0.3 eV of it, and at least four of those ionised. Even with their electrons kept at the defect, the nine fell by 25% on average (17% in HSE06 at those structures), and two by over 75%. At the same structures, 31 r²SCAN barriers differed in VASP by 0.05 eV (root mean square; 6%). Against the RPA at the same structures, 36 barriers of defects with H were on average 12% lower in r²SCAN, and 7 to 8% in HSE06 and DD-PBE0, while HISS's scattered by 12%. For 24 of bare vacancies, the root mean square difference was 5% in HSE06 and DD-PBE0, 10% in r²SCAN and 14% in HISS.", "lab_check": "We found no measured barrier or rate that is known to be this defect's, so these values are unchecked. Models of films' anneals and transistors' drift that were built on like calculations have missed their tests against measurements.", "cell": {"atoms": "In7 Ga21 Zn42 O84", "side_Å": 12.53, "film's_density_g/cm³": 5.44}, "site": "cell 3, site 112 (GaZn3), an O that was chosen at random, apart from its cell's others", "charges": [{"charge": "+1", "start": {"vacant_O_site_in_the_perfect_film": {"its_metals_(and_how_many_O_each_has)": "Ga at 1.93 Å (4 O), Zn at 1.96 Å (4 O), Zn at 1.99 Å (4 O), Zn at 2.05 Å (4 O)", "Bader_charge_e": -1.31, "electron's_potential_energy_over_the_mean_at_O_eV": -0.09}, "hydrogen_is": "H on metal", "hydrogen": [{"nearest_O_Å": 2.92, "its_metals": "Zn at 1.77 Å (3 O), Zn at 1.84 Å (3 O), Zn at 1.84 Å (3 O)", "Bader_charge_e": -0.47}]}, "search": "36 relaxations at neighbouring places, 21 NEBs and 26 saddles", "hops": [{"hop": "H moves among the metals", "saddles_on_the_way": 3, "H_moves_Å": [4.58], "film's_change": {"furthest_move": "O by 0.91 Å", "move_over_0.5_Å": "2 O and 7 Zn", "bonds_broken": "1 Ga–O and 4 Zn–O", "bonds_made": "5 Zn–O"}, "saddle": {"its_unstable_mode_moves_most": "H", "hydrogen": [{"nearest_O_Å": 2.313, "its_metals": "Ga at 1.64 Å (3 O), Zn at 1.86 Å (4 O)", "Bader_charge_e": -0.42}], "atoms_within_3.5_Å_of_the_moving_H_xyz": "H 0.00 0.00 0.00; Ga -1.60 -0.05 0.35; Zn 0.67 1.74 0.06; O -1.23 -1.93 0.36; O -1.43 1.88 0.06; O 2.21 0.68 0.51; Zn 0.05 -2.35 -1.15; Zn 2.57 -0.72 -0.78; O 1.39 -1.29 -2.22; O 1.21 1.80 -1.97; Ga 0.87 0.35 -3.04; Zn 0.26 -2.76 1.62; O -0.97 0.11 -3.11; O 1.05 -1.52 2.83; O -3.22 0.05 1.26", "imaginary_wavenumber_cm⁻¹": 202}, "end": {"hydrogen_is": "H on metal", "hydrogen": [{"nearest_O_Å": 2.504, "its_metals": "Ga at 1.58 Å (3 O)", "Bader_charge_e": -0.44}]}, "end_over_the_start_eV": {"r²SCAN": 0.6, "HSE06": 0.56, "DD-PBE0": 0.53, "HISS": 0.45, "HSE06, relaxed": 0.56}, "barrier_eV": {"r²SCAN": 1.51, "HSE06": 1.54, "DD-PBE0": 1.51, "HISS": 1.49, "HSE06, relaxed": 1.55}, "barrier's_range_across_methods": {"eV": 0.05, "percent_of_their_mean": 3}, "zero-point_change_eV": 0.05, "rates": {"100 °C": {"prefactor_THz": 2.0, "log10_of_the_rate_per_second": {"r²SCAN": -8.1, "HSE06": -8.5, "DD-PBE0": -8.1, "HISS": -7.9, "HSE06, relaxed": -8.6}, "range_in_decades": 0.7, "H's_rate_over_D's": 1.0}, "250 °C": {"prefactor_THz": 3.0, "log10_of_the_rate_per_second": {"r²SCAN": -2.0, "HSE06": -2.4, "DD-PBE0": -2.0, "HISS": -1.9, "HSE06, relaxed": -2.4}, "range_in_decades": 0.5, "H's_rate_over_D's": 1.1}, "400 °C": {"prefactor_THz": 3.7, "log10_of_the_rate_per_second": {"r²SCAN": 1.3, "HSE06": 1.0, "DD-PBE0": 1.3, "HISS": 1.4, "HSE06, relaxed": 1.0}, "range_in_decades": 0.4, "H's_rate_over_D's": 1.1}}}, {"hop": "from H on metal to a hydroxyl", "saddles_on_the_way": 1, "H_moves_Å": [2.7], "film's_change": {"furthest_move": "O by 1.02 Å", "move_over_0.5_Å": "2 O and 1 Zn", "bonds_broken": "2 Ga–O and 1 Zn–O", "bonds_made": "1 Zn–O"}, "saddle": {"its_unstable_mode_moves_most": "H", "hydrogen": [{"nearest_O_Å": 1.508, "its_metals": "Zn at 1.81 Å (3 O), Zn at 1.94 Å (3 O)", "Bader_charge_e": 0.0}], "atoms_within_3.5_Å_of_the_moving_H_xyz": "H 0.00 0.00 0.00; O 1.39 0.50 -0.29; Zn -0.72 -0.50 -1.58; Zn -1.78 0.17 0.75; Ga 2.13 -0.97 -1.12; O -1.03 0.73 2.46; O -0.60 1.39 -2.37; O 0.80 -1.59 -2.22; Zn -1.44 -2.70 0.80; Zn 2.61 1.71 0.53; O 2.38 -2.16 0.33; Zn -0.08 -0.75 3.15; O -2.89 1.46 -0.32; Zn 0.07 2.17 2.51; Ga 1.06 2.20 -2.50; O 1.85 -0.74 2.87", "imaginary_wavenumber_cm⁻¹": 1227}, "end": {"hydrogen_is": "a hydroxyl", "hydrogen": [{"nearest_O_Å": 1.008, "next_O_Å": 1.65, "between_those_O_Å": 2.64, "nearest_O's_metals": "Ga at 1.87 Å (4 O), Zn at 1.92 Å (4 O)", "Bader_charge_e": 0.63}], "trapped_electrons": {"of_the_highest_filled_level": "Zn with 3 O has 16% (and gains 0.46 e), Zn with 3 O has 14% (and gains 0.41 e), Zn with 3 O has 12% (and gains 0.33 e)", "closest_of_those_metals": "Zn–Zn at 2.53 Å, against 3.12 in the perfect film"}}, "end_over_the_start_eV": {"r²SCAN": -0.14, "HSE06": -0.18, "DD-PBE0": -0.16, "HISS": -0.14, "HSE06, relaxed": -0.19}, "barrier_eV": {"r²SCAN": 1.56, "HSE06": 1.7, "DD-PBE0": 1.77, "HISS": 1.96, "HSE06, relaxed": 1.69}, "barrier's_range_across_methods": {"eV": 0.4, "percent_of_their_mean": 23}, "zero-point_change_eV": -0.07, "rates": {"100 °C": {"prefactor_THz": 610.0, "log10_of_the_rate_per_second": {"r²SCAN": -6.3, "HSE06": -8.2, "DD-PBE0": -9.2, "HISS": -11.7, "HSE06, relaxed": -8.0}, "range_in_decades": 5.4, "H's_rate_over_D's": 3.4}, "250 °C": {"prefactor_THz": 230.0, "log10_of_the_rate_per_second": {"r²SCAN": -0.7, "HSE06": -2.0, "DD-PBE0": -2.7, "HISS": -4.5, "HSE06, relaxed": -1.9}, "range_in_decades": 3.9, "H's_rate_over_D's": 2.0}, "400 °C": {"prefactor_THz": 160.0, "log10_of_the_rate_per_second": {"r²SCAN": 2.5, "HSE06": 1.5, "DD-PBE0": 0.9, "HISS": -0.5, "HSE06, relaxed": 1.6}, "range_in_decades": 3.0, "H's_rate_over_D's": 1.7}}}, {"hop": "from H on metal to a hydroxyl", "saddles_on_the_way": 1, "H_moves_Å": [2.54], "film's_change": {"furthest_move": "O by 1.13 Å", "move_over_0.5_Å": "1 O and 2 Zn", "bonds_broken": "1 In–O, 1 Ga–O and 1 Zn–O", "bonds_made": "2 Zn–O"}, "saddle": {"its_unstable_mode_moves_most": "H", "hydrogen": [{"nearest_O_Å": 1.426, "next_O_Å": 2.8, "between_those_O_Å": 3.36, "nearest_O's_metals": "Zn at 1.87 Å (3 O), Zn at 1.94 Å (4 O), Zn at 1.99 Å (3 O)", "its_metals": "Zn at 1.82 Å (3 O), Zn at 2.06 Å (3 O), Zn at 2.14 Å (3 O)", "Bader_charge_e": 0.0}], "atoms_within_3.5_Å_of_the_moving_H_xyz": "H 0.00 0.00 0.00; O 0.00 0.84 1.16; Zn -1.72 0.54 0.20; Zn -0.06 -0.21 -2.04; Zn -0.77 -1.99 0.00; Zn 0.67 -0.45 2.44; O 2.19 1.08 -1.37; O -0.44 -1.96 2.00; Zn 0.63 2.51 1.70; O -2.42 1.86 -0.96; O 2.84 -1.66 -0.23; O -0.01 1.63 -2.90; O -3.07 -0.08 1.35; Ga 2.79 -0.59 -1.81; O 1.42 -1.31 -2.79; O 2.56 -0.29 2.34", "imaginary_wavenumber_cm⁻¹": 1372}, "end": {"hydrogen_is": "a hydroxyl", "hydrogen": [{"nearest_O_Å": 1.008, "next_O_Å": 1.69, "between_those_O_Å": 2.7, "nearest_O's_metals": "Zn at 1.94 Å (4 O), Zn at 1.96 Å (3 O), Zn at 2.10 Å (3 O)", "Bader_charge_e": 0.63}], "trapped_electrons": {"of_the_highest_filled_level": "Zn with 3 O has 15% (and gains 0.45 e), Zn with 3 O has 14% (and gains 0.38 e), Zn with 3 O has 13% (and gains 0.40 e)", "closest_of_those_metals": "Zn–Zn at 2.47 Å, against 3.12 in the perfect film"}}, "end_over_the_start_eV": {"r²SCAN": -0.05, "HSE06": -0.05, "DD-PBE0": -0.03, "HISS": 0.07, "HSE06, relaxed": -0.06}, "barrier_eV": {"r²SCAN": 1.58, "HSE06": 1.61, "DD-PBE0": 1.65, "HISS": 1.8, "HSE06, relaxed": 1.6}, "barrier's_range_across_methods": {"eV": 0.21, "percent_of_their_mean": 13}, "zero-point_change_eV": -0.05, "rates": {"100 °C": {"prefactor_THz": 240.0, "log10_of_the_rate_per_second": {"r²SCAN": -7.0, "HSE06": -7.3, "DD-PBE0": -7.9, "HISS": -9.9, "HSE06, relaxed": -7.2}, "range_in_decades": 2.9, "H's_rate_over_D's": 4.7}, "250 °C": {"prefactor_THz": 71.0, "log10_of_the_rate_per_second": {"r²SCAN": -1.4, "HSE06": -1.6, "DD-PBE0": -2.0, "HISS": -3.4, "HSE06, relaxed": -1.6}, "range_in_decades": 2.0, "H's_rate_over_D's": 2.2}, "400 °C": {"prefactor_THz": 49.0, "log10_of_the_rate_per_second": {"r²SCAN": 1.8, "HSE06": 1.6, "DD-PBE0": 1.3, "HISS": 0.2, "HSE06, relaxed": 1.7}, "range_in_decades": 1.6, "H's_rate_over_D's": 1.8}}}]}], "note_on_the_runs": "A run of rough relaxations has up to four, with the time of all and the steps of the longest.", "run_times": ["rough r²SCAN relaxations of a search, in our DFT code, 9 runs (154 atoms): 300 to 737 s each on 8 vCPUs (AMD EPYC, Intel Xeon).", "rough r²SCAN bands, with their saddles and descents, in our DFT code, 21 runs (154 atoms): 219 to 1,383 s each on 8 vCPUs (AMD EPYC).", "r²SCAN saddle search and single point, in our DFT code, 3 runs (154 atoms): 198 to 251 s each on 8 vCPUs (AMD EPYC).", "single points in HSE06, DD-PBE0, HISS, with the search for lower states, in our DFT code, 6 runs (154 atoms): 34 to 54 s each on one H200.", "HSE06 saddle search and single point, in our DFT code, 3 runs (154 atoms): 23 to 37 s each on one H200.", "r²SCAN relaxation and single point, in our DFT code, 3 runs (154 atoms): 161 to 232 s each on 8 vCPUs (AMD EPYC).", "HSE06 relaxation and single point, in our DFT code, 3 runs (154 atoms): 19 to 25 s each on one H200.", "the whole cell's rough r²SCAN force constants, by finite differences, in our DFT code, 4 runs (154 atoms): 134 to 170 s each on one H200."]}